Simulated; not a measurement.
{"material": "P6₃/mmc CaIn₂P₂(0001) on P2₁3 RuSi(100)", "family": "junctions of semiconductors and insulators", "design": {"substrate": "RuSi", "film": "CaIn2P2", "fit": 1}, "method": "One abrupt interface between two stoichiometric slabs in vacuum, at 0 K, with the film strained to the substrate. Indices are on the axes of each space group's standard setting. Each crystal was relaxed beforehand in r²SCAN+rVV10 in VASP. The learned potential PET-MAD ranked its faces and endings, and with D3 chose the arrangement, and but for magnetic metals and some other magnets set the film's thinning and inner displacements and each slab's far face, which DFT holds as they are. r²SCAN+rVV10 in our DFT code (PAW, 480 eV, dipole correction) relaxed up to 6 Å on each side of the interface, and the same atoms of each slab alone, for up to three pairs of endings. The values are those of the pair with the highest work of separation less the cost of its two cuts, which is the potential's less what the bare slabs gain in DFT. Band edges are those of the unstrained bulk crystals in HSE06, plus any spin–orbit shift from r²SCAN in VASP, lined up by the atoms' potentials in each slab's middle, and followed to the interface along any field there.", "check_against_measurements": {"summary": "The valence offsets were compared with published measurements on 103 pairs, whatever face was measured, and the conduction offsets on 40, many of them derived from measured gaps. They were 0.91 and 0.93 eV off (root mean square). Half of the valence offsets were within 0.38 eV, but 19 missed by over 1 eV, and the worst by 3.9 eV. Sorted afterwards, those with a face that is said to be made neutral by a partly filled plane, or with a warning of a field, did no better than predicting no change, and those with a gap of over 6 eV were about 1.2 eV off. The work and the dipole are unchecked. About a fifth of the library was added after this comparison: most of its magnets, ordered alloys and semimetals, every crystal of over 24 atoms, and those with Pr, Nd or a noble gas.", "properties": {"valence offset": {"bar": "missed, with a mean error in a change of 0.92 eV, against a bar of 0.35 and 1.76 for predicting no change", "least_change_taken_as_resolved": "0.95 eV"}, "conduction offset": {"bar": "missed, with a mean error in a change of 0.70 eV, against a bar of 0.35 and 1.42 for predicting no change", "least_change_taken_as_resolved": "0.95 eV"}}}, "warnings": ["Nothing tests how far the two crystals would react in time, or whether this interface could be grown. Other faces, endings or oxygen contents can give very different values."], "caution": "Some of these results are doubtful; see the notes after them.", "substrate": {"formula": "RuSi", "space_group": "P2_13", "lattice_lengths_A": [4.701, 4.701, 4.701], "face": "(100)", "cells_in_the_ending": 1, "outer_planes_before_relaxing": "RuSi, RuSi at 1.1 Å, RuSi at 2.4 Å", "on_the_relaxed_bare_face": "each element's outermost atom lies at a depth of 0.0 Å for Ru and 0.1 Å for Si", "hse06_gap_eV": 0.7, "r2scan_rvv10_gap_without_spin_orbit_coupling_eV": 0.3, "spin_orbit_coupling_included": true, "bare_ionisation_energy_eV": 4.98, "bare_electron_affinity_eV": 4.28}, "film": {"formula": "CaIn2P2", "space_group": "P6_3/mmc", "lattice_lengths_A": [4.036, 4.036, 17.422], "face": "(0001)", "cells_in_the_ending": 1, "outer_planes_before_relaxing": "In, P at 1.2 Å, Ca at 3.0 Å", "on_the_relaxed_bare_face": "each element's outermost atom lies at a depth of 0.0 Å for In, 1.7 Å for P and 3.7 Å for Ca", "note": "The lattice lengths are the unstrained crystal's, and the bare levels the strained film's.", "hse06_gap_eV": 1.14, "r2scan_rvv10_gap_without_spin_orbit_coupling_eV": 0.86, "spin_orbit_coupling_included": true, "bare_ionisation_energy_eV": 4.4, "bare_electron_affinity_eV": 3.26}, "fit": "5 cells of CaIn₂P₂(0001) on 3 of RuSi(100), with [1-100] along [011], in 66.3 Å² and 195 atoms; the film is strained by −1.1% and −4.9% in the plane and +2.1% along its normal", "values": {"valence_offset_eV": 0.26, "conduction_offset_eV": 0.71, "work_of_separation_J_per_m2": 2.61, "shortest_distance_across_A": 2.62, "interface_dipole_eV": -0.31, "alignment": "staggered (type II), with the lower conduction edge in RuSi and the higher valence edge in CaIn₂P₂"}, "standard_errors": {"valence_offset_eV": 0.2, "conduction_offset_eV": 0.2, "interface_dipole_eV": 0.2}, "definitions": {"valence_offset_eV": "The film's valence edge less the substrate's.", "conduction_offset_eV": "The film's conduction edge less the substrate's.", "work_of_separation_J_per_m2": "The energy to part the interface into two relaxed slabs, with the film still strained.", "shortest_distance_across_A": "The shortest distance between an atom of the substrate and one of the film.", "interface_dipole_eV": "How far joining raises the film's levels against the substrate's, from where a common vacuum level puts them.", "standard_errors": "Rough allowances for tied endings, a field in a slab, charge in r²SCAN's bands or a semimetal's gap on the k-mesh. They aren't statistical, and leave out the method's own error."}, "search": ["the learned potential PET-MAD, with D3's dispersion, relaxed 32 placings, and has a work of separation of 2.74 J/m² for this one", "RuSi ends, before relaxing and in one cell of its face, in RuSi, RuSi at 1.1 Å, RuSi at 2.4 Å", "CaIn₂P₂ ends, before relaxing and in one cell of its face, in In, P at 1.2 Å, Ca at 3.0 Å"], "other_endings": [], "bonding": "shortest distance across 2.62 Å (In–Ru, the film's atom first); contacts within 1.17 times their covalent radii and 0.7 Å of both atoms' shortest: In–Ru 15.1 per nm² at 2.62–3.32 Å, In–Si 7.5 per nm² at 2.63–2.89 Å, P–Ru 3.0 per nm² at 2.68–2.78 Å", "structure": {"cell_A": [[4.701, 4.701, 0.0], [-9.402, 4.701, 0.0], [0.0, 0.0, 61.44]], "symbols": "Ru Si Si Ru Ru Si Si Ru Ru Si Si Ru Ru Si Si Ru Ru Si Si Ru Ru Si Si Ru Ru Si Si Ru Ru Si Si Ru Ru Si Si Ru Ru Si Si Ru Ru Si Si Ru Ru Si Si Ru Ru Si Si Ru Ru Si Si Ru Ru Si Si Ru Ru Si Si Ru Ru Si Si Ru Ru Si Si Ru Ru Si Si Ru Ru Si Si Ru Ru Si Si Ru Ru Si Si Ru Ru Si Si Ru Ru Si Si Ru Ru Si Si Ru Ru Si Si Ru Ru Si Si Ru Ru Si Si Ru Ru Si Si Ru Ru Si Si Ru In P Ca P In In P Ca P In In P Ca P In In P Ca P In In P Ca P In In P Ca P In In P Ca P In In P Ca P In In P Ca P In In P Ca P In In P Ca P In In P Ca P In In P Ca P In In P Ca P In In P Ca P In", "substrate_atoms": 120, "positions_from_the_learned_potential_A": [[-4.21, 6.71, 6.86], [-1.82, 7.5, 6.89], [-4.28, 9.04, 7.59], [-1.85, 5.18, 7.75], [-2.86, 7.62, 9.08], [-0.42, 6.64, 9.08], [-2.75, 5.13, 9.96], [-5.25, 4.15, 10.1], [-4.15, 6.49, 11.32], [-1.93, 7.47, 11.47], [-4.29, 8.99, 12.29], [-1.79, 5.27, 12.44], [-2.92, 7.62, 13.66], [-0.41, 6.64, 13.81], [-2.76, 5.11, 14.64], [-5.27, 4.14, 14.79], [-4.14, 6.49, 16.01], [-1.94, 7.46, 16.16], [-4.29, 8.99, 16.99], [-1.79, 5.27, 17.14], [-2.92, 7.62, 18.36], [-0.41, 6.64, 18.52], [-2.76, 5.11, 19.34], [-5.27, 4.14, 19.49], [-4.14, 6.49, 20.71], [-1.94, 7.46, 20.87], [-4.29, 8.99, 21.69], [-1.79, 5.27, 21.84], [-2.92, 7.62, 23.06], [-0.41, 6.64, 23.22], [-2.77, 5.12, 24.03], [-5.27, 4.15, 24.19], [-4.13, 6.48, 25.41], [-1.94, 7.47, 25.55], [-4.3, 8.97, 26.41], [-1.8, 5.23, 26.47], [-2.85, 7.52, 27.76], [-0.41, 6.66, 27.88], [-3.02, 5.19, 28.51], [-5.25, 4.3, 28.86], [0.49, 2.01, 6.86], [-6.52, 7.5, 6.89], [0.42, 4.34, 7.59], [-6.55, 5.18, 7.75], [1.84, 2.91, 9.08], [-5.13, 6.64, 9.08], [-7.45, 5.13, 9.96], [-5.25, 8.85, 10.1], [0.55, 1.79, 11.32], [-6.64, 7.47, 11.47], [0.41, 4.29, 12.29], [-6.49, 5.27, 12.44], [1.79, 2.92, 13.66], [-5.11, 6.64, 13.81], [-7.46, 5.11, 14.64], [4.14, 4.14, 14.79], [0.56, 1.79, 16.01], [2.76, 2.76, 16.16], [0.41, 4.29, 16.99], [-6.49, 5.27, 17.14], [1.79, 2.92, 18.36], [-5.11, 6.64, 18.52], [-7.46, 5.11, 19.34], [4.14, 4.14, 19.49], [0.56, 1.79, 20.71], [2.76, 2.76, 20.87], [0.41, 4.29, 21.69], [-6.49, 5.27, 21.84], [1.79, 2.92, 23.06], [-5.11, 6.64, 23.22], [-7.47, 5.12, 24.03], [-5.25, 8.83, 24.18], [0.56, 1.78, 25.41], [2.75, 2.79, 25.55], [0.38, 4.25, 26.39], [-6.5, 5.29, 26.49], [1.75, 2.87, 27.79], [-5.15, 6.67, 27.98], [-7.65, 5.16, 28.56], [4.11, 4.3, 28.63], [0.49, 6.71, 6.86], [-1.82, 2.8, 6.89], [-4.28, 4.34, 7.59], [2.85, 5.18, 7.75], [-2.86, 2.91, 9.08], [-0.42, 1.94, 9.08], [1.95, 5.13, 9.96], [-0.55, 4.15, 10.1], [0.55, 6.49, 11.32], [-1.93, 2.77, 11.47], [-4.29, 4.29, 12.29], [2.92, 5.27, 12.44], [-2.92, 2.92, 13.66], [-0.41, 1.94, 13.81], [1.94, 5.11, 14.64], [-0.56, 4.14, 14.79], [0.56, 6.49, 16.01], [-1.94, 2.76, 16.16], [-4.29, 4.29, 16.99], [2.92, 5.27, 17.14], [-2.92, 2.92, 18.36], [-0.41, 1.94, 18.52], [1.94, 5.11, 19.34], [-0.56, 4.14, 19.49], [0.56, 6.49, 20.71], [-1.94, 2.76, 20.87], [-4.29, 4.29, 21.69], [2.92, 5.27, 21.84], [-2.92, 2.92, 23.06], [-0.41, 1.94, 23.22], [1.92, 5.12, 24.03], [-0.55, 4.15, 24.17], [0.53, 6.52, 25.42], [-1.96, 2.81, 25.53], [-4.31, 4.26, 26.42], [2.84, 5.29, 26.37], [-2.86, 2.84, 27.8], [-0.46, 1.97, 27.93], [1.72, 5.25, 28.44], [-0.64, 4.44, 28.98], [2.96, 5.55, 54.58], [-8.97, 4.9, 53.28], [-5.85, 8.02, 51.52], [2.91, 5.5, 49.65], [-9.02, 4.85, 48.43], [-9.03, 4.84, 45.64], [2.9, 5.49, 44.42], [-5.87, 8.01, 42.59], [-8.99, 4.88, 40.76], [2.94, 5.52, 39.54], [2.94, 5.53, 36.76], [-8.99, 4.88, 35.53], [-5.85, 8.03, 33.81], [2.82, 5.45, 31.98], [-9.01, 4.84, 30.99], [-4.56, 3.67, 54.58], [-2.39, 3.02, 53.28], [0.73, 6.14, 51.52], [-4.62, 3.61, 49.65], [-2.44, 2.97, 48.43], [-2.44, 2.96, 45.64], [-4.62, 3.61, 44.42], [0.72, 6.12, 42.59], [-2.41, 3.0, 40.76], [-4.59, 3.64, 39.54], [-4.58, 3.65, 36.76], [-2.41, 3.0, 35.53], [0.65, 6.13, 33.6], [-4.66, 3.62, 31.59], [-2.43, 2.83, 30.52], [-0.8, 4.61, 54.58], [1.37, 3.96, 53.28], [-0.21, 2.38, 51.52], [-0.86, 4.56, 49.65], [1.32, 3.91, 48.43], [1.32, 3.9, 45.64], [-0.86, 4.55, 44.42], [-0.22, 2.36, 42.59], [1.35, 3.94, 40.76], [-0.82, 4.58, 39.54], [-0.82, 4.59, 36.76], [1.35, 3.94, 35.53], [-0.29, 2.4, 33.69], [-0.82, 4.54, 31.64], [1.5, 3.67, 30.58], [-7.38, 6.49, 54.58], [-5.21, 5.84, 53.28], [-6.79, 4.26, 51.52], [-7.44, 6.44, 49.65], [-5.26, 5.79, 48.43], [-5.26, 5.78, 45.64], [-7.44, 6.43, 44.42], [-6.81, 4.24, 42.59], [-5.23, 5.82, 40.76], [-7.41, 6.46, 39.54], [-7.41, 6.47, 36.76], [-5.23, 5.82, 35.53], [-6.76, 4.22, 33.75], [-7.46, 6.44, 32.16], [-5.35, 6.04, 30.8], [-3.62, 7.43, 54.58], [-1.45, 6.78, 53.28], [-3.03, 5.2, 51.52], [-3.68, 7.38, 49.65], [-1.5, 6.73, 48.43], [-1.5, 6.72, 45.64], [-3.68, 7.37, 44.42], [-3.04, 5.18, 42.59], [-1.47, 6.76, 40.76], [-3.64, 7.4, 39.54], [-3.64, 7.41, 36.76], [-1.47, 6.76, 35.53], [-3.02, 5.11, 33.61], [-3.61, 7.33, 32.07], [-1.67, 6.8, 30.42]], "relaxed_positions_A": [[-4.21, 6.71, 6.86], [-1.82, 7.5, 6.89], [-4.28, 9.04, 7.59], [-1.85, 5.18, 7.75], [-2.86, 7.62, 9.08], [-0.42, 6.64, 9.08], [-2.75, 5.13, 9.96], [-5.25, 4.15, 10.1], [-4.15, 6.49, 11.32], [-1.93, 7.47, 11.47], [-4.29, 8.99, 12.29], [-1.79, 5.27, 12.44], [-2.92, 7.62, 13.66], [-0.41, 6.64, 13.81], [-2.76, 5.11, 14.64], [-5.27, 4.14, 14.79], [-4.14, 6.49, 16.01], [-1.94, 7.46, 16.16], [-4.29, 8.99, 16.99], [-1.79, 5.27, 17.14], [-2.92, 7.62, 18.36], [-0.41, 6.64, 18.52], [-2.76, 5.11, 19.34], [-5.27, 4.14, 19.49], [-4.14, 6.49, 20.71], [-1.94, 7.46, 20.87], [-4.29, 8.99, 21.69], [-1.79, 5.27, 21.84], [-2.92, 7.62, 23.06], [-0.41, 6.64, 23.22], [-2.76, 5.11, 24.05], [-5.27, 4.14, 24.19], [-4.14, 6.48, 25.4], [-1.94, 7.47, 25.56], [-4.29, 8.98, 26.43], [-1.78, 5.24, 26.48], [-2.87, 7.51, 27.76], [-0.41, 6.63, 27.93], [-2.99, 5.17, 28.54], [-5.24, 4.28, 28.9], [0.49, 2.01, 6.86], [-6.52, 7.5, 6.89], [0.42, 4.34, 7.59], [-6.55, 5.18, 7.75], [1.84, 2.91, 9.08], [-5.13, 6.64, 9.08], [-7.45, 5.13, 9.96], [-5.25, 8.85, 10.1], [0.55, 1.79, 11.32], [-6.64, 7.47, 11.47], [0.41, 4.29, 12.29], [-6.49, 5.27, 12.44], [1.79, 2.92, 13.66], [-5.11, 6.64, 13.81], [-7.46, 5.11, 14.64], [4.14, 4.14, 14.79], [0.56, 1.79, 16.01], [2.76, 2.76, 16.16], [0.41, 4.29, 16.99], [-6.49, 5.27, 17.14], [1.79, 2.92, 18.36], [-5.11, 6.64, 18.52], [-7.46, 5.11, 19.34], [4.14, 4.14, 19.49], [0.56, 1.79, 20.71], [2.76, 2.76, 20.87], [0.41, 4.29, 21.69], [-6.49, 5.27, 21.84], [1.79, 2.92, 23.06], [-5.11, 6.64, 23.22], [-7.46, 5.12, 24.05], [-5.25, 8.83, 24.18], [0.55, 1.78, 25.4], [2.74, 2.79, 25.57], [0.42, 4.26, 26.39], [-6.5, 5.28, 26.49], [1.74, 2.84, 27.79], [-5.13, 6.62, 27.94], [-7.65, 5.12, 28.59], [4.09, 4.21, 28.67], [0.49, 6.71, 6.86], [-1.82, 2.8, 6.89], [-4.28, 4.34, 7.59], [2.85, 5.18, 7.75], [-2.86, 2.91, 9.08], [-0.42, 1.94, 9.08], [1.95, 5.13, 9.96], [-0.55, 4.15, 10.1], [0.55, 6.49, 11.32], [-1.93, 2.77, 11.47], [-4.29, 4.29, 12.29], [2.92, 5.27, 12.44], [-2.92, 2.92, 13.66], [-0.41, 1.94, 13.81], [1.94, 5.11, 14.64], [-0.56, 4.14, 14.79], [0.56, 6.49, 16.01], [-1.94, 2.76, 16.16], [-4.29, 4.29, 16.99], [2.92, 5.27, 17.14], [-2.92, 2.92, 18.36], [-0.41, 1.94, 18.52], [1.94, 5.11, 19.34], [-0.56, 4.14, 19.49], [0.56, 6.49, 20.71], [-1.94, 2.76, 20.87], [-4.29, 4.29, 21.69], [2.92, 5.27, 21.84], [-2.92, 2.92, 23.06], [-0.41, 1.94, 23.22], [1.93, 5.11, 24.05], [-0.56, 4.14, 24.17], [0.54, 6.51, 25.4], [-1.95, 2.79, 25.55], [-4.3, 4.27, 26.43], [2.86, 5.28, 26.41], [-2.88, 2.82, 27.81], [-0.45, 1.91, 27.99], [1.73, 5.2, 28.49], [-0.64, 4.43, 29.03], [2.92, 5.6, 54.6], [-9.02, 4.94, 53.3], [-5.9, 8.06, 51.55], [2.86, 5.54, 49.68], [-9.07, 4.89, 48.45], [-9.07, 4.88, 45.67], [2.86, 5.53, 44.44], [-5.91, 8.05, 42.61], [-9.04, 4.92, 40.79], [2.89, 5.56, 39.56], [2.89, 5.57, 36.78], [-9.04, 4.92, 35.56], [-5.9, 8.06, 33.85], [2.79, 5.53, 32.08], [-9.08, 4.89, 31.03], [-4.6, 3.71, 54.6], [-2.43, 3.06, 53.3], [0.68, 6.18, 51.55], [-4.66, 3.66, 49.68], [-2.49, 3.01, 48.45], [-2.49, 3.0, 45.67], [-4.66, 3.65, 44.44], [0.67, 6.17, 42.61], [-2.46, 3.04, 40.79], [-4.63, 3.68, 39.56], [-4.63, 3.69, 36.78], [-2.45, 3.04, 35.56], [0.59, 6.18, 33.65], [-4.72, 3.71, 31.57], [-2.5, 2.85, 30.57], [-0.84, 4.66, 54.6], [1.33, 4.0, 53.3], [-0.26, 2.42, 51.55], [-0.9, 4.6, 49.68], [1.27, 3.95, 48.45], [1.27, 3.94, 45.67], [-0.9, 4.59, 44.44], [-0.27, 2.4, 42.61], [1.31, 3.98, 40.79], [-0.87, 4.62, 39.56], [-0.87, 4.63, 36.78], [1.31, 3.98, 35.56], [-0.3, 2.45, 33.77], [-0.87, 4.57, 31.7], [1.48, 3.75, 30.68], [-7.42, 6.54, 54.6], [-5.26, 5.88, 53.3], [-6.84, 4.3, 51.55], [-7.48, 6.48, 49.68], [-5.31, 5.83, 48.45], [-5.31, 5.82, 45.67], [-7.48, 6.47, 44.44], [-6.85, 4.29, 42.61], [-5.28, 5.86, 40.79], [-7.45, 6.5, 39.56], [-7.45, 6.51, 36.78], [-5.27, 5.86, 35.56], [-6.8, 4.26, 33.78], [-7.49, 6.48, 32.17], [-5.42, 6.24, 30.68], [-3.66, 7.48, 54.6], [-1.49, 6.82, 53.3], [-3.08, 5.24, 51.55], [-3.72, 7.42, 49.68], [-1.55, 6.77, 48.45], [-1.55, 6.76, 45.67], [-3.72, 7.41, 44.44], [-3.09, 5.23, 42.61], [-1.51, 6.8, 40.79], [-3.69, 7.44, 39.56], [-3.69, 7.45, 36.78], [-1.51, 6.81, 35.56], [-3.08, 5.14, 33.64], [-3.67, 7.37, 32.11], [-1.71, 6.81, 30.5]], "largest_force_eV_per_A": 0.058}, "notes_on_the_results": {"warnings": ["Alone, the slab of RuSi has states deep in its gap, as a face that isn't fully reconstructed does. Its bare levels, the dipole and the work may therefore be far from a real surface's, and so may the line-up where the crystals hardly bond.", "The slab of CaIn₂P₂ carries a field, by which its levels are put 0.20 eV lower at the interface than in its middle. The values are less sure for that.", "Alone, the slab of CaIn₂P₂ has states deep in its gap, as a face that isn't fully reconstructed does. Its bare levels, the dipole and the work may therefore be far from a real surface's, and so may the line-up where the crystals hardly bond.", "In r²SCAN's narrower gaps the two crystals' bands overlap, so charge that passes between them may make the offsets too small."]}, "run_times": ["structure search with the learned potential PET-MAD and D3 (195 atoms): 347 s on 16 vCPUs (AMD EPYC).", "r²SCAN+rVV10 potentials and edges of a bulk crystal in our DFT code, 2 runs (8 to 10 atoms): 6 to 14 s each on 16 vCPUs (AMD EPYC, Intel Xeon).", "HSE06 band edges of a bulk crystal in our DFT code, 2 runs (8 to 10 atoms): 9 to 13 s each on 16 vCPUs (AMD EPYC, Intel Xeon).", "r²SCAN+rVV10 relaxation of a slab in our DFT code, 3 runs (75 to 195 atoms): 328 to 1,449 s each on 16 vCPUs (Intel Xeon).", "r²SCAN+rVV10 single point of a slab in our DFT code, 3 runs (75 to 195 atoms): 55 to 394 s each on 16 vCPUs (Intel Xeon)."]}